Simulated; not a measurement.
{"material": "Fm-3m LaN(100) on Pa-3 PtAs₂(100)", "family": "junctions of semiconductors and insulators", "design": {"substrate": "PtAs2", "film": "LaN", "fit": 1}, "method": "One abrupt interface between two stoichiometric slabs in vacuum, at 0 K, with the film strained to the substrate. Indices are on the axes of each space group's standard setting. Each crystal was relaxed beforehand in r²SCAN+rVV10 in VASP. The learned potential PET-MAD ranked its faces and endings, and with D3 chose the arrangement, and but for magnetic metals and some other magnets set the film's thinning and inner displacements and each slab's far face, which DFT holds as they are. r²SCAN+rVV10 in our DFT code (PAW, 480 eV, dipole correction) relaxed up to 6 Å on each side of the interface, and the same atoms of each slab alone, for up to three pairs of endings. The values are those of the pair with the highest work of separation less the cost of its two cuts, which is the potential's less what the bare slabs gain in DFT. Band edges are those of the unstrained bulk crystals in HSE06, plus any spin–orbit shift, lined up by the atoms' potentials in each slab's middle, and followed to the interface along any field there. The spin–orbit shifts of LaN are HSE06's own, on that build. They're how far the whole zone's edges move, against the mean potential, when the coupling is turned on. The spin–orbit shifts of PtAs₂ are from r²SCAN in VASP.", "check_against_measurements": {"summary": "The valence offsets were compared with published measurements on 103 pairs, whatever face was measured, and the conduction offsets on 40, many of them derived from measured gaps. They were 0.91 and 0.93 eV off (root mean square). Half of the valence offsets were within 0.38 eV, but 19 missed by over 1 eV, and the worst by 3.9 eV. Sorted afterwards, those with a face that is said to be made neutral by a partly filled plane, or with a warning of a field, did no better than predicting no change, and those with a gap of over 6 eV were about 1.2 eV off. The work and the dipole are unchecked. About a fifth of the library was added after this comparison: most of its magnets, ordered alloys and semimetals, every crystal of over 24 atoms, and those with Pr, Nd or a noble gas.", "properties": {"valence offset": {"bar": "missed, with a mean error in a change of 0.92 eV, against a bar of 0.35 and 1.76 for predicting no change", "least_change_taken_as_resolved": "0.95 eV"}, "conduction offset": {"bar": "missed, with a mean error in a change of 0.70 eV, against a bar of 0.35 and 1.42 for predicting no change", "least_change_taken_as_resolved": "0.95 eV"}}}, "known_limit": "Our DFT code often warns that a k-mesh, which is shifted off Γ, lacks the crystal's symmetry. For 107 bulk crystals with that warning, the HSE06 gaps were within 0.1 eV of VASP's. Its effect on the slabs is untested.", "warnings": ["Nothing tests how far the two crystals would react in time, or whether this interface could be grown. Other faces, endings or oxygen contents can give very different values."], "caution": "Some of these results are doubtful; see the notes after them.", "substrate": {"formula": "PtAs2", "space_group": "Pa-3", "lattice_lengths_A": [5.996, 5.996, 5.996], "face": "(100)", "cells_in_the_ending": 1, "outer_planes_before_relaxing": "As₂, Pt₂ at 0.7 Å, As₂ at 1.4 Å, As₂ at 3.0 Å", "on_the_relaxed_bare_face": "each element's outermost atom lies at a depth of 0.0 Å for As and 0.8 Å for Pt", "hse06_gap_eV": 0.64, "r2scan_rvv10_gap_without_spin_orbit_coupling_eV": 0.44, "spin_orbit_coupling_included": true, "bare_ionisation_energy_eV": 5.54, "bare_electron_affinity_eV": 4.9}, "film": {"formula": "LaN", "space_group": "Fm-3m", "lattice_lengths_A": [5.29, 5.29, 5.29], "face": "(100)", "cells_in_the_ending": 1, "outer_planes_before_relaxing": "LaN, LaN at 2.6 Å", "on_the_relaxed_bare_face": "each element's outermost atom lies at a depth of 0.0 Å for La and 0.1 Å for N", "note": "The lattice lengths are the unstrained crystal's, and the bare levels the strained film's.", "hse06_gap_eV": 0.61, "r2scan_rvv10_gap_without_spin_orbit_coupling_eV": 0.13, "spin_orbit_coupling_included": true, "bare_ionisation_energy_eV": 3.48, "bare_electron_affinity_eV": 2.87}, "fit": "5 cells of LaN(100) on 2 of PtAs₂(100), with [031] along [011], in 71.9 Å² and 186 atoms; the film is strained by +1.4% and +1.4% in the plane and −0.6% along its normal", "values": {"valence_offset_eV": -0.56, "conduction_offset_eV": -0.59, "work_of_separation_J_per_m2": 1.22, "shortest_distance_across_A": 1.89, "interface_dipole_eV": -2.61, "alignment": "staggered (type II), with the lower conduction edge in LaN and the higher valence edge in PtAs₂"}, "standard_errors": {"valence_offset_eV": 0.2, "conduction_offset_eV": 0.2, "interface_dipole_eV": 0.2}, "definitions": {"valence_offset_eV": "The film's valence edge less the substrate's.", "conduction_offset_eV": "The film's conduction edge less the substrate's.", "work_of_separation_J_per_m2": "The energy to part the interface into two relaxed slabs, with the film still strained.", "shortest_distance_across_A": "The shortest distance between an atom of the substrate and one of the film.", "interface_dipole_eV": "How far joining raises the film's levels against the substrate's, from where a common vacuum level puts them.", "standard_errors": "Rough allowances for tied endings, a field in a slab, charge in r²SCAN's bands or a semimetal's gap on the k-mesh. They aren't statistical, and leave out the method's own error."}, "search": ["the learned potential PET-MAD, with D3's dispersion, relaxed 32 placings, and has a work of separation of 1.56 J/m² for this one", "PtAs₂ ends, before relaxing and in one cell of its face, in As₂, Pt₂ at 0.7 Å, As₂ at 1.4 Å, As₂ at 3.0 Å", "LaN ends, before relaxing and in one cell of its face, in LaN, LaN at 2.6 Å"], "other_endings": [], "bonding": "shortest distance across 1.89 Å (N–As, the film's atom first); contacts within 1.17 times their covalent radii and 0.7 Å of both atoms' shortest: N–As 2.8 per nm² at 1.89 Å, La–As 5.6 per nm² at 2.87–3.40 Å, La–Pt 7.0 per nm² at 3.00–3.95 Å", "structure": {"cell_A": [[5.996, 5.996, 0.0], [-5.996, 5.996, 0.0], [0.0, 0.0, 60.48]], "symbols": "As As Pt Pt As As As As Pt Pt As As As As Pt Pt As As As As Pt Pt As As As As Pt Pt As As As As Pt Pt As As As As Pt Pt As As As As Pt Pt As As As As Pt Pt As As As As Pt Pt As As As As Pt Pt As As As As Pt Pt As As As As Pt Pt As As As As Pt Pt As As As As Pt Pt As As As As Pt Pt As As La N La N La N La N La N La N La N La N La N La N La N La N La N La N La N La N La N La N La N La N La N La N La N La N La N La N La N La N La N La N La N La N La N La N La N La N La N La N La N La N La N La N La N La N La N", "substrate_atoms": 96, "positions_from_the_learned_potential_A": [[3.76, 3.82, 7.56], [-0.77, 6.82, 7.56], [-0.06, 3.02, 8.34], [-2.94, 6.02, 8.34], [2.29, 2.33, 8.8], [0.7, 5.33, 8.8], [3.7, 5.29, 10.56], [-0.71, 8.29, 10.55], [0.01, 11.99, 11.2], [2.99, 2.99, 11.2], [-3.71, 6.7, 11.89], [0.71, 3.7, 11.89], [3.7, 3.7, 13.5], [-0.7, 6.69, 13.5], [-0.0, 3.0, 14.2], [-3.0, 6.0, 14.2], [2.3, 2.3, 14.9], [0.7, 5.3, 14.9], [3.7, 5.3, 16.5], [-0.7, 8.3, 16.5], [0.0, 0.0, 17.2], [3.0, 3.0, 17.2], [-3.7, 6.69, 17.89], [0.7, 3.7, 17.89], [3.7, 3.7, 19.5], [-0.7, 6.69, 19.5], [-0.0, 3.0, 20.19], [-3.0, 6.0, 20.19], [2.3, 2.3, 20.89], [0.7, 5.3, 20.89], [3.7, 5.3, 22.5], [-0.7, 8.3, 22.5], [0.0, 0.0, 23.19], [3.0, 3.0, 23.19], [-3.7, 6.69, 23.89], [0.7, 3.7, 23.89], [-2.3, 9.68, 25.5], [-0.72, 6.72, 25.49], [-0.02, 2.98, 26.14], [-3.0, 6.01, 26.22], [2.29, 2.3, 26.87], [0.69, 5.3, 26.8], [3.77, 5.3, 28.49], [-0.69, 8.39, 28.68], [0.05, 0.08, 29.18], [2.98, 3.09, 29.14], [-3.79, 7.0, 30.1], [0.65, 3.78, 29.57], [-2.23, 3.82, 7.56], [-0.77, 0.82, 7.56], [-0.06, 9.02, 8.34], [3.06, 6.02, 8.34], [2.29, 8.33, 8.8], [-5.29, 5.33, 8.8], [-2.3, 5.29, 10.56], [-0.71, 2.29, 10.55], [0.01, 5.99, 11.2], [2.99, 8.99, 11.2], [2.29, 6.7, 11.89], [0.71, 9.7, 11.89], [-2.3, 3.7, 13.5], [5.3, 6.69, 13.5], [-0.0, 8.99, 14.2], [3.0, 6.0, 14.2], [2.3, 8.3, 14.9], [0.7, 11.29, 14.9], [-2.3, 5.3, 16.5], [-0.7, 2.3, 16.5], [-0.0, 6.0, 17.2], [3.0, 8.99, 17.2], [2.3, 6.69, 17.89], [0.7, 9.69, 17.89], [-2.3, 3.7, 19.5], [5.3, 6.69, 19.5], [-0.0, 8.99, 20.19], [3.0, 6.0, 20.19], [2.3, 8.3, 20.89], [0.7, 11.29, 20.89], [-2.3, 5.3, 22.5], [-0.7, 2.3, 22.5], [-0.0, 6.0, 23.19], [3.0, 8.99, 23.19], [2.3, 6.69, 23.89], [0.7, 9.69, 23.89], [-2.31, 3.71, 25.5], [5.31, 6.68, 25.49], [0.0, 9.01, 26.23], [3.02, 5.98, 26.16], [2.29, 8.29, 26.85], [-5.28, 5.3, 26.89], [-2.34, 5.39, 28.66], [-0.77, 2.28, 28.45], [-0.01, 6.06, 29.03], [-3.01, 3.06, 29.12], [2.25, 6.76, 29.57], [0.89, 9.88, 30.07], [0.04, 0.15, 52.92], [1.23, 9.73, 52.84], [1.24, 9.74, 50.42], [0.03, 0.15, 50.5], [0.04, 0.15, 47.85], [1.24, 9.74, 47.85], [1.24, 9.74, 45.22], [0.04, 0.15, 45.22], [0.04, 0.15, 42.59], [1.24, 9.74, 42.59], [1.24, 9.74, 39.96], [0.04, 0.15, 39.96], [0.04, 0.15, 37.33], [1.24, 9.74, 37.33], [1.26, 9.78, 34.75], [0.1, 0.13, 34.72], [-0.2, 0.25, 32.18], [0.88, 9.69, 31.95], [-2.36, 4.95, 52.92], [-1.17, 2.54, 52.84], [-1.16, 2.55, 50.42], [-2.37, 4.95, 50.5], [-2.36, 4.95, 47.85], [-1.16, 2.55, 47.85], [-1.16, 2.55, 45.22], [-2.36, 4.95, 45.22], [-2.36, 4.95, 42.59], [-1.16, 2.55, 42.59], [-1.16, 2.55, 39.96], [-2.36, 4.95, 39.96], [-2.36, 4.95, 37.33], [-1.16, 2.55, 37.33], [-1.1, 2.63, 34.82], [-2.44, 4.93, 34.73], [-2.08, 4.79, 31.94], [-1.33, 2.49, 32.45], [-1.16, 8.55, 52.92], [0.03, 6.14, 52.84], [0.04, 6.15, 50.42], [-1.17, 8.55, 50.5], [-1.16, 8.54, 47.85], [0.04, 6.14, 47.85], [0.04, 6.14, 45.22], [-1.16, 8.54, 45.22], [-1.16, 8.54, 42.59], [0.04, 6.14, 42.59], [0.04, 6.14, 39.96], [-1.16, 8.54, 39.96], [-1.16, 8.54, 37.33], [0.04, 6.14, 37.33], [0.02, 6.21, 34.8], [-1.22, 8.5, 34.61], [-1.18, 8.35, 32.03], [-0.1, 6.09, 32.39], [2.44, 7.35, 52.92], [3.63, 4.94, 52.84], [3.64, 4.95, 50.42], [2.43, 7.35, 50.5], [2.43, 7.34, 47.85], [3.63, 4.95, 47.85], [3.63, 4.95, 45.22], [2.43, 7.34, 45.22], [2.43, 7.34, 42.59], [3.63, 4.95, 42.59], [3.63, 4.95, 39.96], [2.43, 7.34, 39.96], [2.43, 7.34, 37.33], [3.63, 4.95, 37.33], [3.7, 4.87, 34.83], [2.3, 7.45, 34.84], [2.5, 7.45, 32.37], [3.54, 5.18, 32.48], [1.24, 3.75, 52.92], [-3.57, 7.33, 52.84], [-3.56, 7.35, 50.42], [1.23, 3.75, 50.5], [1.24, 3.75, 47.85], [-3.56, 7.34, 47.85], [-3.56, 7.34, 45.22], [1.24, 3.75, 45.22], [1.24, 3.75, 42.59], [-3.56, 7.34, 42.59], [-3.56, 7.34, 39.96], [1.24, 3.75, 39.96], [1.24, 3.75, 37.33], [-3.56, 7.34, 37.33], [-3.56, 7.26, 34.7], [1.28, 3.69, 34.75], [1.45, 4.03, 32.3], [-3.59, 7.04, 31.99]], "relaxed_positions_A": [[3.76, 3.82, 7.56], [-0.77, 6.82, 7.56], [-0.06, 3.02, 8.34], [-2.94, 6.02, 8.34], [2.29, 2.33, 8.8], [0.7, 5.33, 8.8], [3.7, 5.29, 10.56], [-0.71, 8.29, 10.55], [0.01, 11.99, 11.2], [2.99, 2.99, 11.2], [-3.71, 6.7, 11.89], [0.71, 3.7, 11.89], [3.7, 3.7, 13.5], [-0.7, 6.69, 13.5], [0.0, 3.0, 14.2], [-3.0, 6.0, 14.2], [2.3, 2.3, 14.9], [0.7, 5.3, 14.9], [3.7, 5.3, 16.5], [-0.7, 8.3, 16.5], [0.0, 0.0, 17.2], [3.0, 3.0, 17.2], [-3.7, 6.69, 17.89], [0.7, 3.7, 17.89], [3.7, 3.7, 19.5], [-0.7, 6.69, 19.5], [0.0, 3.0, 20.19], [-3.0, 6.0, 20.19], [2.3, 2.3, 20.89], [0.7, 5.3, 20.89], [3.7, 5.3, 22.5], [-0.7, 8.3, 22.5], [0.0, 0.0, 23.19], [3.0, 3.0, 23.19], [-3.7, 6.69, 23.89], [0.7, 3.7, 23.89], [-2.3, 9.68, 25.5], [-0.71, 6.73, 25.51], [-0.03, 2.98, 26.13], [-3.02, 6.02, 26.19], [2.28, 2.31, 26.88], [0.7, 5.27, 26.8], [3.75, 5.37, 28.53], [-0.72, 8.46, 28.7], [0.02, 0.16, 29.22], [2.97, 3.16, 29.19], [-3.81, 7.07, 30.13], [0.63, 3.87, 29.61], [-2.23, 3.82, 7.56], [-0.77, 0.82, 7.56], [-0.06, 9.02, 8.34], [3.06, 6.02, 8.34], [2.29, 8.33, 8.8], [-5.29, 5.33, 8.8], [-2.3, 5.29, 10.56], [-0.71, 2.29, 10.55], [0.01, 5.99, 11.2], [2.99, 8.99, 11.2], [2.29, 6.7, 11.89], [0.71, 9.7, 11.89], [-2.3, 3.7, 13.5], [5.3, 6.69, 13.5], [0.0, 8.99, 14.2], [3.0, 6.0, 14.2], [2.3, 8.3, 14.9], [0.7, 11.29, 14.9], [-2.3, 5.3, 16.5], [-0.7, 2.3, 16.5], [0.0, 6.0, 17.2], [3.0, 8.99, 17.2], [2.3, 6.69, 17.89], [0.7, 9.69, 17.89], [-2.3, 3.7, 19.5], [5.3, 6.69, 19.5], [0.0, 8.99, 20.19], [3.0, 6.0, 20.19], [2.3, 8.3, 20.89], [0.7, 11.29, 20.89], [-2.3, 5.3, 22.5], [-0.7, 2.3, 22.5], [0.0, 6.0, 23.19], [3.0, 8.99, 23.19], [2.3, 6.69, 23.89], [0.7, 9.69, 23.89], [-2.32, 3.72, 25.5], [5.31, 6.67, 25.48], [0.01, 9.02, 26.23], [3.02, 5.98, 26.17], [2.29, 8.27, 26.84], [-5.28, 5.31, 26.9], [-2.35, 5.44, 28.66], [-0.75, 2.34, 28.44], [-0.03, 6.12, 29.01], [-3.0, 3.12, 29.1], [2.2, 6.85, 29.59], [0.88, 9.94, 30.07], [0.04, 0.19, 53.07], [1.24, 9.78, 52.99], [1.24, 9.79, 50.58], [0.03, 0.2, 50.66], [0.04, 0.19, 48.0], [1.24, 9.78, 48.0], [1.24, 9.78, 45.37], [0.04, 0.19, 45.37], [0.04, 0.19, 42.74], [1.24, 9.78, 42.74], [1.24, 9.78, 40.11], [0.04, 0.19, 40.11], [0.04, 0.19, 37.48], [1.24, 9.78, 37.48], [1.3, 9.83, 34.82], [0.09, 0.15, 34.84], [-0.22, 0.28, 32.21], [0.87, 9.73, 31.94], [-2.36, 4.99, 53.07], [-1.16, 2.58, 52.99], [-1.15, 2.59, 50.58], [-2.37, 4.99, 50.66], [-2.36, 4.99, 48.0], [-1.16, 2.59, 48.0], [-1.16, 2.59, 45.37], [-2.36, 4.99, 45.37], [-2.36, 4.99, 42.74], [-1.16, 2.59, 42.74], [-1.16, 2.59, 40.11], [-2.36, 4.99, 40.11], [-2.36, 4.99, 37.48], [-1.16, 2.59, 37.48], [-1.09, 2.68, 34.91], [-2.47, 4.95, 34.94], [-2.03, 4.79, 31.91], [-1.34, 2.54, 32.57], [-1.16, 8.59, 53.07], [0.04, 6.18, 52.99], [0.04, 6.19, 50.58], [-1.17, 8.59, 50.66], [-1.16, 8.59, 48.0], [0.04, 6.19, 48.0], [0.04, 6.19, 45.37], [-1.16, 8.59, 45.37], [-1.16, 8.59, 42.74], [0.04, 6.19, 42.74], [0.04, 6.19, 40.11], [-1.16, 8.59, 40.11], [-1.16, 8.59, 37.48], [0.04, 6.19, 37.48], [0.03, 6.26, 34.89], [-1.26, 8.51, 34.64], [-1.17, 8.34, 32.06], [-0.14, 6.09, 32.51], [2.44, 7.39, 53.07], [3.63, 4.98, 52.99], [3.64, 4.99, 50.58], [2.43, 7.39, 50.66], [2.44, 7.39, 48.0], [3.64, 4.99, 48.0], [3.64, 4.99, 45.37], [2.44, 7.39, 45.37], [2.44, 7.39, 42.74], [3.64, 4.99, 42.74], [3.64, 4.99, 40.11], [2.44, 7.39, 40.11], [2.44, 7.39, 37.48], [3.64, 4.99, 37.48], [3.72, 4.88, 34.92], [2.24, 7.52, 34.96], [2.5, 7.49, 32.45], [3.48, 5.32, 32.63], [1.24, 3.79, 53.07], [-3.56, 7.38, 52.99], [-3.55, 7.39, 50.58], [1.23, 3.79, 50.66], [1.24, 3.79, 48.0], [-3.56, 7.39, 48.0], [-3.56, 7.39, 45.37], [1.24, 3.79, 45.37], [1.24, 3.79, 42.74], [-3.56, 7.39, 42.74], [-3.56, 7.39, 40.11], [1.24, 3.79, 40.11], [1.24, 3.79, 37.48], [-3.56, 7.39, 37.48], [-3.56, 7.28, 34.75], [1.29, 3.71, 34.83], [1.47, 4.04, 32.36], [-3.59, 7.04, 32.01]], "largest_force_eV_per_A": 0.074}, "notes_on_the_results": {"warnings": ["Alone, the slab of PtAs₂ has states deep in its gap, as a face that isn't fully reconstructed does. Its bare levels, the dipole and the work may therefore be far from a real surface's, and so may the line-up where the crystals hardly bond.", "In r²SCAN's narrower gaps the two crystals' bands overlap, so charge that passes between them may make the offsets too small.", "The comparison with measurements had no search of the whole zone, and took every spin–orbit shift from r²SCAN, so it doesn't test how the edges of PtAs₂ and LaN are found here."]}, "run_times": ["structure search with the learned potential PET-MAD and D3 (186 atoms): 245 s on 16 vCPUs (AMD EPYC).", "r²SCAN+rVV10 potentials and edges of a bulk crystal in our DFT code, 2 runs (2 to 12 atoms): 3 to 6 s each on 16 vCPUs (AMD EPYC).", "HSE06 band edges of a bulk crystal in our DFT code, 2 runs (2 to 12 atoms): 4 to 10 s each on 16 vCPUs (AMD EPYC).", "r²SCAN+rVV10 relaxation of a slab in our DFT code, 3 runs (90 to 186 atoms): 147 to 1,248 s each on 16 vCPUs (AMD EPYC, Intel Xeon).", "r²SCAN+rVV10 single point of a slab in our DFT code (186 atoms): 479 s on 60 vCPUs (Intel Xeon).", "r²SCAN+rVV10 single point of a slab in our DFT code, 2 runs (90 to 96 atoms): 117 to 190 s each on 16 vCPUs (AMD EPYC, Intel Xeon).", "HSE06 band edges of PtAs₂, at listed points and over the zone, in our DFT code (12 atoms): 17 s on 16 vCPUs (AMD EPYC).", "HSE06 band edges of LaN, at listed points and over the zone, in our DFT code (2 atoms): 12 s on 16 vCPUs (Intel Xeon).", "HSE06 band edges of LaN over the zone, without and with spin–orbit coupling, each started from r²SCAN, in our DFT code (2 atoms): 69 s on 16 vCPUs (Intel Xeon)."]}